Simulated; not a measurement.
{"series": "Interstitials at the coherent twin boundary on (1 1 1) in diamond-cubic Si", "what_changes": "the guest", "about": "These values are gathered from the members' own records, and the series may have further members that aren't given here. A pair of members is compared in the methods that have both. The methods disagree on it if two put it in opposite orders, each by more than any stated margin, and it's otherwise too close to tell if one is within that margin. Signs are counted likewise. A percentage is null where the mean size is within the margin. Agreement between methods doesn't show that they're right.", "quantities": [{"quantity": "the segregation energy on the lowest site found in the fault's own layers, in eV", "methods_and_checks": ["Each energy is against a site far from the fault, and is negative where the fault binds the guest. r²SCAN relaxed a member in the DFT code, with plane waves and PAW, and any other functional is a single point on that structure, scaled to its own volume but for HSE06 and TASK. No segregation energy has been checked against a measurement."], "members": [{"member": "interstitial Cr, at a charge of +1", "r2SCAN": -0.012, "HSE06": -0.01, "PBEsol": -0.008}, {"member": "interstitial Fe, neutral", "r2SCAN": -0.016, "HSE06": 0.08, "PBEsol": -0.257}, {"member": "interstitial Co, at a charge of +1", "r2SCAN": -0.004, "HSE06": -0.007, "PBEsol": 0.007}], "agreement": {"margin": 0.01, "all methods": {"on_each_member's_sign": {"agree": 0, "disagree": 1, "too_close_to_tell": 2}, "on_each_pair's_order": {"agree": 0, "disagree": 2, "too_close_to_tell": 1}}, "HSE06 against r2SCAN": {"on_each_member's_sign": {"agree": 0, "disagree": 1, "too_close_to_tell": 2}, "on_each_pair's_order": {"agree": 0, "disagree": 1, "too_close_to_tell": 2}, "mean_difference": 0.0317, "mean_absolute_difference_as_percent_of_the_mean_size": 315.6, "mean_absolute_difference_in_changes_between_members_as_percent_of_their_mean_size": null}, "PBEsol against r2SCAN": {"on_each_member's_sign": {"agree": 1, "disagree": 0, "too_close_to_tell": 2}, "on_each_pair's_order": {"agree": 1, "disagree": 0, "too_close_to_tell": 2}, "mean_difference": -0.0753, "mean_absolute_difference_as_percent_of_the_mean_size": 800.0, "mean_absolute_difference_in_changes_between_members_as_percent_of_their_mean_size": null}}}]}